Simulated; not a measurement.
{"what": "One O atom of 25 eV hits amorphous SiO₂ with 1.4 free OH per nm², along the normal, as an ion from a plasma would", "aimed_at": "point 1 of an evenly scattered sequence", "series": "Other records change one of the energy, the projectile, the angle, the aim and the surface.", "method": "Born–Oppenheimer dynamics on r²SCAN forces from plane-wave PAW DFT in VASP, at a cutoff of 400 eV, with the PAW files O_GW_new, Si_GW and H_GW, the Γ point, Gaussian smearing of 0.08 eV and no dipole correction. Our script moved the atoms by velocity Verlet, with a varying time step. The slab was relaxed in r²SCAN, to forces of 0.12 eV/Å, and starts at rest, with no thermal or zero-point motion. The O arrives as a neutral atom with 25 eV far from the surface, and stands for an ion that has been neutralised on its way in. It starts spin-polarised, and the total spin is free to change. A lower spin is tried as it nears an atom, and is taken once it's the lower state, with the difference going into the projectile's motion. The atoms at the slab's back are on weak springs, with friction and a mass of at least 16 daltons, so that they take up the shock as a deep solid would. Atoms over 6.8 Å to the side of the first contact have a weaker friction, which takes up what would have spread sideways, unless the projectile has touched them or they're off their sites. Spin-polarised states are tried as atoms come loose. They're also tried every 70 steps while a bond is broken. From 147 fs on, up to 32 more trials come every four steps while a recoil of B, C, N, O, S, Se, Mo or W that has been torn from its bonds has no moment, or has come back with a high spin (when a lower one is tried), and up to 20 of them every ten steps while a bond is broken and there's no spin. A torn recoil counts as loose. If a trial's state is lower, and the atom or group that gains the moment is loose, that gets the difference back as motion, having been pulled back by too high a state. Otherwise the difference is lost. Whatever comes clear of the slab is taken out of the cell, and its energy is corrected for the rest of its way by calculating it and the slab apart. The run ends 60 fs after the last atom had 1 eV or was on its way out, or at a limit of time or steps. It goes on for up to 510 fs after the hardest collision while a halogen, or a projectile heavier than He, is driven in and most of the energy is potential, since it may then rebound. If a bond has changed, an atom other than H is over 2 Å from its place, or the slab has gained or lost an atom, it's then relaxed with its back held, which is a sudden quench. Any fall to another spin state that VASP made by itself, between trials, counts in the total's error.", "surface": "The slab was cut from a glass that the learned potential PET-MAD-S 1.6 quenched from the melt, and that r²SCAN+rVV10 relaxed to zero stress. Its lower part is held, and the cut bonds there are capped with H or OH. That potential chose which silanols to condense, and annealed the top, and r²SCAN+rVV10 then chose among several forms. This is one patch of 1.5 nm² of one glass, whose sites differ from each other and from other patches'. It has strained small rings, and hollows about 5 Å deep. Its two silanols are a vicinal pair, with no hydrogen bond. One top Si is strongly flattened, and may be unusually reactive. For this impact it was repeated sideways, to 2 times the area. The cell is Si₅₈O₁₁₆H₁₆, over 290 Å², and 10.0 Å thick. Here only 38 atoms count as its back, and the rest are free.", "known_errors": "This is one trajectory, and no yield or mean. The first collision changes smoothly with the aim and the energy, but what leaves and what damage stays can change wholly with a shift of a few tenths of an Å, as a real surface's vibrations would bring. The surface is undamaged, where one under a plasma is soon disordered. The electrons stay in their ground state, so an ion's neutralisation energy and any heating of the electrons are left out. Along the part of its path that lies no more than 1 Å outside the slab, Lindhard and Scharff's formula puts the projectile's loss to them at 0.7 eV (3% of its energy), which is only a rough guide for so slow an atom, and ignores the slab's gap, which should lessen it. A real atom needs spin–orbit coupling to change its total spin, and so may well keep it through a collision in which this one loses it. The usual cells' sizes and frictions were tested with the learned potential NEP89 and a ZBL repulsion, on 780 impacts of Ar at 25 to 75 eV on 13 surfaces, against cells of about 800 to 1,500 atoms, which for the amorphous ones were wider but no deeper. The projectile's fate was the same in 97%, and the energy that it kept differed by a mean 0.4% of the impact's. Where either cell lost an atom off its top, both lost as many in about 70%. The counts of broken bonds differed by 28% of their mean. This sort of impact hasn't been checked against measurements.", "doubts": ["Some of these results are doubtful; see the notes after them."], "depths": "Depths count down from the host's top, which is the highest atom of its own elements in the slab at rest, outside any loose molecule, and are negative above that. Bonds are judged by distance.", "first_atoms_near_the_line_of_flight_in_r²SCAN": [{"atom": "O", "depth_Å": 0.64, "off_the_line_by_Å": 0.34, "bonded_to": "2 Si", "its_shortest_bond_Å": 1.64, "Bader_charge_e": -1.59}, {"atom": "Si", "depth_Å": 1.21, "off_the_line_by_Å": 1.46, "bonded_to": "4 O", "its_shortest_bond_Å": 1.63, "Bader_charge_e": 3.21}, {"atom": "Si", "depth_Å": 1.16, "off_the_line_by_Å": 1.74, "bonded_to": "4 O", "its_shortest_bond_Å": 1.62, "Bader_charge_e": 3.22}, {"atom": "O", "depth_Å": 2.79, "off_the_line_by_Å": 1.17, "bonded_to": "2 Si", "its_shortest_bond_Å": 1.6, "Bader_charge_e": -1.62}], "the_hardest_collision": {"about": "The step with the greatest force on the projectile, before anything had left. Its potential energy counts from the slab at rest and the projectile far away, and is a single point in each method on r²SCAN's structures.", "fs": 13.4, "depth_Å": -0.17, "nearest_atom": "O", "distance_Å": 0.99, "r²SCAN_force_eV_per_Å": 65.5, "the_projectile's_kinetic_energy_eV": 10.52, "potential_energy_eV": {"r²SCAN": 10.71, "r²SCAN+rVV10": 10.65, "PBEsol": 9.7, "RPBE": 10.96}, "the_methods'_spread": "1.26 eV, which is 5% of the impact's energy"}, "starting_structure": {"about": "36 atoms at and beneath the first contact, relaxed in r²SCAN. All places are in Cartesian Å, with x and y from the aim, and z from the host's top. The line of flight crosses x = y = 0 at z = 2.08.", "cell": [[11.864, 12.041, 0.0], [-12.232, 12.041, 0.0], [0.0, 0.0, 24.0]], "r²SCAN_gap_on_these_k-points_eV": 5.86, "atoms": ["H 4.17 0.26 0.15", "O 4.64 1.09 0.00", "O -0.26 2.53 -0.36", "H -0.20 3.49 -0.50", "O 0.34 0.05 -0.64", "O 1.33 -2.35 -0.69", "O 2.31 2.00 -0.81", "Si 3.93 2.18 -0.97", "O -1.27 -2.51 -0.99", "O -2.42 -5.01 -1.08", "Si 0.76 1.56 -1.16", "Si 0.03 -1.46 -1.21", "O 2.95 -4.78 -1.60", "O 0.35 -4.40 -1.65", "Si 1.81 -3.58 -1.69", "Si -1.27 -4.01 -1.71", "O 4.24 1.94 -2.58", "O 2.66 -2.59 -2.70", "O -0.20 -1.15 -2.79", "O 0.59 1.72 -2.79", "O -1.62 -4.15 -3.35", "O -1.20 3.53 -3.41", "Si 0.19 2.83 -3.90", "Si -2.58 4.18 -3.97", "O 1.39 3.92 -3.98", "Si 2.94 -1.91 -4.14", "O 4.29 -1.02 -4.16", "O 0.57 -3.23 -4.20", "Si 0.23 -1.64 -4.25", "Si -0.39 -4.51 -4.36", "O -3.61 2.99 -4.38", "O 1.67 -0.95 -4.55", "O -0.95 -1.48 -5.32", "O -0.01 2.28 -5.41", "O -3.10 -0.32 -6.02", "Si -2.17 -1.59 -6.37"]}, "notes_on_the_results": {"doubts": ["The run reached its limit of steps at 275 fs, while an atom was still fast or loose or might rebound, so more might yet have happened."]}, "run_times": ["r²SCAN relaxation in VASP, 2 runs (190 atoms): 3,736 to 6,048 s each on 32 vCPUs (Intel Xeon).", "single points of a free atom or molecule in VASP, in several spin states (r²SCAN) (1 atoms): 85 s on 16 vCPUs (AMD EPYC).", "a leg of a r²SCAN trajectory in VASP, 14 runs (191 atoms): 968 to 8,776 s each on 32 vCPUs (AMD EPYC, Intel Xeon).", "single points in VASP (r²SCAN, r²SCAN+rVV10, PBEsol, RPBE), 2 runs (190 to 191 atoms): 574 to 674 s each on 32 vCPUs (AMD EPYC).", "single points of a free atom or molecule in VASP, in several spin states (r²SCAN, r²SCAN+rVV10, PBEsol, RPBE) (1 atoms): 234 s on 16 vCPUs (AMD EPYC).", "r²SCAN single point in VASP, with Bader's charges by critic2 (190 atoms): 335 s on 32 vCPUs (AMD EPYC)."]}